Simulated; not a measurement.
{"material": "I4₁md NbP(001) on F-43m GaN(110)", "family": "metals on semiconductors and insulators", "design": {"substrate": "GaN F-43m", "film": "NbP", "fit": 1}, "method": "One abrupt interface between two stoichiometric slabs in vacuum, at 0 K, with the film strained to the substrate. The bulk runs that line the slabs up are on that build too, but HSE06's edges are from an earlier one, and keep the places that they have there against the middle of r²SCAN+rVV10's gap. Indices are on the axes of each space group's standard setting. Each crystal was relaxed beforehand in r²SCAN+rVV10 in VASP. The learned potential PET-MAD ranked its faces and endings, and with D3 chose the arrangement, and but for magnetic metals and some other magnets set the film's thinning and inner displacements and each slab's far face, which DFT holds as they are. On earlier builds of our DFT code (PAW, 480 eV, dipole correction), r²SCAN+rVV10 first relaxed up to 6 Å on each side of the interface, and the same atoms of each slab alone, for up to three pairs of endings. The reported pair is the one that then had the highest work of separation less the cost of its two cuts, which is the potential's less what the bare slabs gain in DFT. The (001) of NbP is cut with its metal outermost. Wherever its bare slab's outer plane isn't yet wholly of P, the method starts that slab again with its outer bilayer slid and turned over, so that each Nb lies over an atom of P in the next bilayer, and each P over one of Nb. The film is then joined to the substrate again. PET-MAD, with D3, tries 48 placings of the two relaxed slabs as rigid bodies, and r²SCAN+rVV10 relaxes the best. That cell ends 0.94 J/m² above the first, so the first is reported. In the reported joined cell, NbP's outer plane is still wholly of Nb. The other bare slab is the search's own, and may not be its lowest. Band edges are those of the unstrained bulk crystals in HSE06, plus any spin–orbit shift, lined up by the atoms' potentials in each slab's middle, and followed to the interface along any field there. The spin–orbit shifts of GaN are from r²SCAN in VASP.", "check_against_measurements": {"summary": "The barriers were compared with published measurements on 249 pairs, whatever face was measured and with a pair's two barriers related by its measured gap, and were 0.45 eV off for electrons and 0.53 for holes (root mean square), with the largest misses on wide gaps. Their differences between two substrates under one metal beat predicting none, though for electrons only narrowly without the gaps of over 5 eV, but those between two metals on one substrate didn't: they were 0.44 eV off against 0.38, though 70% of those measured at 0.2 eV or more had the right sign. The works were compared with those of 62 pairs, mostly from liquid drops on ceramics or glass and then raised by 28% (the median by which the solid metals' calculated surface energies exceed their liquids' measured surface tensions), and were 0.76 J/m² too high on average, most of all on nitrides, SiC and diamond, and their differences were worse than predicting none (1.04 against 0.54 J/m²). The dipole is unchecked. Where two metals' barriers were calculated to differ by 0.65 eV or more, the measured difference was typically a third of that, so a ranking of metals is the calculation's, and may not hold in real contacts. The 25 electron barriers that were calculated at 0.6 eV or less, with 1.5 eV or more for holes, were 0.5 eV too low on average. About a fifth of the library was added after this comparison: most of its magnets, ordered alloys and semimetals, every crystal of over 24 atoms, and those with Pr, Nd or a noble gas. Eleven electron barriers with those metals, seven of them Cr's, were then 0.77 eV off, or 0.43 without Cr on BN, which was 2.2 eV too low. Three more were stopped unfinished.", "properties": {"electron barrier": {"bar": "missed, with an error in a change of substrate of 0.63 eV, against a bar of 0.40 and 1.31 for predicting no change", "least_change_taken_as_resolved": "0.65 eV"}, "hole barrier": {"bar": "missed, with an error in a change of substrate of 0.80 eV, against a bar of 0.40 and 1.71 for predicting no change", "least_change_taken_as_resolved": "0.8 eV"}}, "failed": {"a barrier's change between two metals on one substrate": "an error of 0.44 eV, against a bar of 0.40 and 0.38 for predicting no change", "work of separation": "an error in a change of 1.04 J/m², against a bar of 0.45 and 0.54 for predicting no change"}}, "known_limit": "Against measurements of liquid metals on crystals with a gap, this method's works of separation did worse than predicting no change. They are those of ideal, clean faces, and can be many times the measured ones, above all on diamond, SiC and nitrides. Our DFT code often warns that a k-mesh, which is shifted off Γ, lacks the crystal's symmetry. For 107 bulk crystals with that warning, the HSE06 gaps were within 0.1 eV of VASP's. Its effect on the slabs is untested.", "warnings": ["Nothing tests how far the two crystals would react in time, or whether this interface could be grown. Other faces, endings or oxygen contents can give very different values."], "caution": "Some of these results are doubtful; see the notes after them.", "substrate": {"formula": "GaN", "space_group": "F-43m", "lattice_lengths_A": [4.497, 4.497, 4.497], "face": "(110)", "cells_in_the_ending": 1, "outer_planes_before_relaxing": "GaN, GaN at 1.6 Å", "on_the_relaxed_bare_face": "each element's outermost atom lies at a depth of 0.0 Å for N and 0.2 Å for Ga", "hse06_gap_eV": 3.0, "r2scan_rvv10_gap_without_spin_orbit_coupling_eV": 2.16, "spin_orbit_coupling_included": true, "bare_ionisation_energy_eV": 6.65, "bare_electron_affinity_eV": 3.65}, "film": {"formula": "NbP", "space_group": "I4_1md", "lattice_lengths_A": [3.334, 3.334, 11.399], "face": "(001)", "cells_in_the_ending": 1, "outer_planes_before_relaxing": "Nb, P at 0.9 Å, Nb at 2.8 Å", "on_the_relaxed_bare_face": "each element's outermost atom lies at a depth of 0.0 Å for P and 0.9 Å for Nb", "note": "The lattice lengths are the unstrained crystal's, and the bare levels the strained film's.", "bare_work_function_eV": 4.6}, "fit": "4 cells of NbP(001) on 3 of GaN(110), with [1-10] along [001], in 42.9 Å² and 112 atoms; the film is strained by +1.1% and −4.6% in the plane and +1.8% along its normal", "values": {"electron_barrier_eV": 0.95, "hole_barrier_eV": 2.05, "work_of_separation_J_per_m2": 1.96, "shortest_distance_across_A": 2.15, "interface_dipole_eV": 0.0}, "standard_errors": {}, "definitions": {"electron_barrier_eV": "The substrate's conduction edge less the Fermi level.", "hole_barrier_eV": "The Fermi level less the substrate's valence edge.", "work_of_separation_J_per_m2": "The energy to part the interface into two relaxed slabs, with the film still strained.", "shortest_distance_across_A": "The shortest distance between an atom of the substrate and one of the film.", "interface_dipole_eV": "How far joining raises the film's levels against the substrate's, from where a common vacuum level puts them."}, "search": ["the learned potential PET-MAD, with D3's dispersion, relaxed 32 placings, and has a work of separation of 3.31 J/m² for this one, against its own bare slabs", "GaN ends, before relaxing and in one cell of its face, in GaN, GaN at 1.6 Å", "NbP ends, before relaxing and in one cell of its face, in Nb, P at 0.9 Å, Nb at 2.8 Å"], "other_endings": [], "bonding": "shortest distance across 2.15 Å (Nb–N, the film's atom first); contacts within 1.17 times their covalent radii and 0.7 Å of both atoms' shortest: Nb–N 11.7 per nm² at 2.15–2.73 Å, Nb–Ga 9.3 per nm² at 2.49–3.13 Å", "structure": {"cell_A": [[0.0, 4.497, 0.0], [-9.539, 0.0, 0.0], [0.0, 0.0, 46.08]], "symbols": "Ga N Ga N Ga N Ga N Ga N Ga N Ga N Ga N Ga N Ga N Ga N Ga N Ga N Ga N Ga N Ga N Ga N Ga N Ga N Ga N Ga N Ga N Ga N Ga N Ga N Ga N Ga N Ga N Ga N Ga N Ga N Ga N Ga N Ga N Ga N Ga N P Nb P Nb P Nb P Nb P Nb P Nb P Nb P Nb P Nb P Nb P Nb P Nb P Nb P Nb P Nb P Nb P Nb P Nb P Nb P Nb", "substrate_atoms": 72, "positions_from_the_learned_potential_A": [[-4.77, 2.47, 7.26], [-3.18, 3.36, 7.03], [-6.36, 0.02, 8.59], [-4.77, 1.12, 8.63], [-4.77, 2.26, 10.24], [-6.36, 3.38, 10.21], [-6.36, 0.0, 11.81], [-4.77, 1.12, 11.81], [-4.77, 2.25, 13.4], [-6.36, 3.37, 13.4], [-3.18, 0.0, 14.99], [-4.77, 1.12, 14.99], [-4.77, 2.25, 16.58], [-3.18, 3.37, 16.58], [-6.36, 0.0, 18.17], [-4.77, 1.12, 18.17], [-4.76, 2.24, 19.76], [-6.35, 3.36, 19.73], [-6.34, 0.02, 21.28], [-4.76, 1.13, 21.38], [-4.77, 2.22, 23.01], [-6.35, 3.37, 22.83], [-6.52, 4.45, 24.38], [-4.74, 1.08, 24.64], [-1.59, 2.47, 7.26], [-9.54, 3.36, 7.03], [-3.18, 0.02, 8.59], [-1.59, 1.12, 8.63], [-1.59, 2.26, 10.24], [-3.18, 3.38, 10.21], [-3.18, 0.0, 11.81], [-1.59, 1.12, 11.81], [-1.59, 2.25, 13.4], [-3.18, 3.37, 13.4], [-0.0, 0.0, 14.99], [-1.59, 1.12, 14.99], [-1.59, 2.25, 16.58], [-0.0, 3.37, 16.58], [-3.18, 0.0, 18.17], [-1.59, 1.12, 18.17], [-1.6, 2.24, 19.77], [-3.18, 3.38, 19.77], [-3.18, 4.48, 21.37], [-1.6, 1.13, 21.4], [-1.59, 2.21, 23.05], [-3.18, 3.33, 22.94], [-3.18, 4.34, 24.58], [-1.72, 1.17, 24.76], [-7.95, 2.47, 7.26], [-6.36, 3.36, 7.03], [-9.54, 0.02, 8.59], [-7.95, 1.12, 8.63], [-7.95, 2.26, 10.24], [-9.54, 3.38, 10.21], [0.0, 0.0, 11.81], [-7.95, 1.12, 11.81], [-7.95, 2.25, 13.4], [0.0, 3.37, 13.4], [-6.36, 0.0, 14.99], [-7.95, 1.12, 14.99], [-7.95, 2.25, 16.58], [-6.36, 3.37, 16.58], [0.0, 0.0, 18.17], [-7.95, 1.12, 18.17], [-7.95, 2.26, 19.72], [-0.01, 3.36, 19.74], [-0.03, 0.01, 21.28], [-7.95, 1.1, 21.28], [-7.95, 2.27, 22.8], [-0.02, 3.37, 22.84], [-9.33, 4.41, 24.4], [-7.94, 1.3, 24.42], [-5.46, 2.46, 39.05], [-5.46, 0.21, 38.09], [-4.27, 1.33, 36.16], [-4.27, 3.58, 35.15], [-5.46, 0.21, 33.26], [-5.46, 2.45, 32.27], [-6.66, 1.34, 30.36], [-6.66, 3.6, 29.37], [-5.52, 2.49, 27.44], [-5.33, 0.26, 26.58], [-0.69, 2.46, 39.05], [-0.69, 0.21, 38.09], [-9.04, 1.33, 36.16], [-9.04, 3.58, 35.15], [-0.69, 0.21, 33.26], [-0.69, 2.45, 32.27], [-1.89, 1.32, 30.37], [-1.88, 3.56, 29.41], [-0.65, 2.51, 27.47], [-0.81, 0.27, 26.65], [-7.84, 0.21, 39.05], [-7.84, 2.46, 38.09], [-6.65, 3.58, 36.16], [-6.65, 1.33, 35.15], [-7.85, 2.46, 33.26], [-7.85, 0.21, 32.27], [-9.03, 3.58, 30.36], [-9.04, 1.34, 29.37], [-7.84, 0.24, 27.43], [-7.88, 2.46, 26.34], [-3.07, 0.21, 39.05], [-3.07, 2.46, 38.09], [-1.88, 3.58, 36.16], [-1.88, 1.33, 35.15], [-3.08, 2.46, 33.26], [-3.08, 0.21, 32.27], [-4.28, 3.58, 30.36], [-4.28, 1.33, 29.38], [-3.1, 0.11, 27.53], [-3.06, 2.34, 26.43]], "relaxed_positions_A": [[-4.77, 2.47, 7.26], [-3.18, 3.36, 7.03], [-6.36, 0.02, 8.59], [-4.77, 1.12, 8.63], [-4.77, 2.26, 10.24], [-6.36, 3.38, 10.21], [-6.36, 0.0, 11.81], [-4.77, 1.12, 11.81], [-4.77, 2.25, 13.4], [-6.36, 3.37, 13.4], [-3.18, 0.0, 14.99], [-4.77, 1.12, 14.99], [-4.77, 2.25, 16.58], [-3.18, 3.37, 16.58], [-6.36, 0.0, 18.17], [-4.77, 1.12, 18.17], [-4.76, 2.25, 19.77], [-6.35, 3.36, 19.73], [-6.34, 0.02, 21.29], [-4.76, 1.13, 21.38], [-4.77, 2.22, 23.03], [-6.35, 3.37, 22.84], [-6.56, 4.44, 24.4], [-4.73, 1.11, 24.69], [-1.59, 2.47, 7.26], [-9.54, 3.36, 7.03], [-3.18, 0.02, 8.59], [-1.59, 1.12, 8.63], [-1.59, 2.26, 10.24], [-3.18, 3.38, 10.21], [-3.18, 0.0, 11.81], [-1.59, 1.12, 11.81], [-1.59, 2.25, 13.4], [-3.18, 3.37, 13.4], [0.0, 0.0, 14.99], [-1.59, 1.12, 14.99], [-1.59, 2.25, 16.58], [0.0, 3.37, 16.58], [-3.18, 0.0, 18.17], [-1.59, 1.12, 18.17], [-1.6, 2.24, 19.77], [-3.18, 3.38, 19.76], [-3.18, 4.48, 21.37], [-1.6, 1.13, 21.39], [-1.6, 2.21, 23.05], [-3.18, 3.33, 22.93], [-3.16, 4.32, 24.6], [-1.68, 1.14, 24.74], [-7.95, 2.47, 7.26], [-6.36, 3.36, 7.03], [-9.54, 0.02, 8.59], [-7.95, 1.12, 8.63], [-7.95, 2.26, 10.24], [-9.54, 3.38, 10.21], [0.0, 0.0, 11.81], [-7.95, 1.12, 11.81], [-7.95, 2.25, 13.4], [0.0, 3.37, 13.4], [-6.36, 0.0, 14.99], [-7.95, 1.12, 14.99], [-7.95, 2.25, 16.58], [-6.36, 3.37, 16.58], [0.0, 0.0, 18.17], [-7.95, 1.12, 18.17], [-7.95, 2.26, 19.73], [-0.01, 3.36, 19.73], [-0.03, 0.02, 21.29], [-7.95, 1.11, 21.29], [-7.96, 2.29, 22.81], [-0.03, 3.38, 22.85], [-9.38, 4.45, 24.4], [-7.94, 1.32, 24.45], [-5.45, 2.42, 39.13], [-5.45, 0.17, 38.17], [-4.26, 1.3, 36.24], [-4.26, 3.54, 35.23], [-5.45, 0.18, 33.34], [-5.45, 2.42, 32.35], [-6.65, 1.32, 30.42], [-6.65, 3.57, 29.41], [-5.52, 2.42, 27.49], [-5.28, 0.2, 26.56], [-0.68, 2.42, 39.13], [-0.68, 0.17, 38.17], [-9.03, 1.3, 36.24], [-9.03, 3.54, 35.23], [-0.68, 0.18, 33.34], [-0.68, 2.42, 32.35], [-1.87, 1.29, 30.44], [-1.87, 3.53, 29.47], [-0.64, 2.47, 27.53], [-0.78, 0.23, 26.69], [-7.83, 0.18, 39.13], [-7.83, 2.42, 38.17], [-6.64, 3.55, 36.24], [-6.64, 1.3, 35.23], [-7.83, 2.42, 33.34], [-7.84, 0.17, 32.35], [-9.02, 3.55, 30.43], [-9.02, 1.3, 29.42], [-7.85, 0.23, 27.44], [-7.89, 2.47, 26.35], [-3.06, 0.18, 39.13], [-3.06, 2.42, 38.17], [-1.87, 3.55, 36.24], [-1.87, 1.3, 35.23], [-3.07, 2.42, 33.34], [-3.07, 0.17, 32.35], [-4.27, 3.55, 30.43], [-4.27, 1.3, 29.43], [-3.07, 0.07, 27.58], [-3.06, 2.32, 26.47]], "largest_force_eV_per_A": 0.036}, "notes_on_the_results": {"warnings": ["Alone, the slab of NbP has rearranged, moving an atom of Nb by 2.0 Å. Its bare levels are that slab's, and the work is measured against it.", "The new slab is one more start, and not a search of the face's reconstructions, and the second joined cell is one more placing. A lower joined cell would have a higher work, and could have another line-up and dipole. The comparison with measurements had each search's own bare slabs and joined cell, so it doesn't test a work that is found this way."]}, "run_times": ["structure search with the learned potential PET-MAD and D3 (112 atoms): 144 s on 16 vCPUs (AMD EPYC).", "r²SCAN+rVV10 potentials and edges of a bulk crystal in our DFT code (2 atoms): 6 s on 16 vCPUs (AMD EPYC).", "HSE06 band edges of a bulk crystal in our DFT code (2 atoms): 4 s on 16 vCPUs (AMD EPYC).", "r²SCAN+rVV10 relaxation of a slab in our DFT code, 3 runs (40 to 112 atoms): 43 to 482 s each on 16 vCPUs (AMD EPYC, Intel Xeon).", "r²SCAN+rVV10 single point of a slab in our DFT code, 3 runs (40 to 112 atoms): 32 to 266 s each on 16 vCPUs (AMD EPYC, Intel Xeon).", "r²SCAN+rVV10 single point of a slab in our DFT code, 3 runs (72 to 112 atoms): 112 to 278 s each on 16 vCPUs (AMD EPYC, Intel Xeon).", "r²SCAN+rVV10 single point of a slab in our DFT code, 2 runs (40 atoms): 45 to 69 s each on 8 vCPUs (AMD EPYC, Intel Xeon).", "potentials and band edges of a bulk crystal in our DFT code, in r²SCAN+rVV10 (2 atoms): 6 s on 16 vCPUs (Intel Xeon).", "r²SCAN+rVV10 relaxation of a slab in our DFT code (40 atoms): 118 s on 8 vCPUs (AMD EPYC).", "search of a film's placings with the learned potential PET-MAD and D3 (112 atoms): 65 s on 16 vCPUs (AMD EPYC).", "r²SCAN+rVV10 relaxation of a slab in our DFT code (112 atoms): 215 s on 16 vCPUs (AMD EPYC).", "HSE06 band edges of GaN, at listed points and over the zone, in our DFT code (2 atoms): 10 s on 16 vCPUs (Intel Xeon)."]}